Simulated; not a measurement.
{"formula": "FrCl5", "space_group": "C2/m", "property": "effective masses", "method": {"name": "r²SCAN+rVV10 without spin–orbit coupling or phonons, as the bare bands' conductivity masses, averaged over each edge's carriers at 300 K", "program": "The DFT code and BoltzTraP2 26.3.1", "known_error": "In our tests against HSE06 with spin–orbit coupling, r²SCAN's mean masses were 8% off for the electrons of 12 semiconductors and 13% off for the holes of nine, which were mostly too light."}, "notes": ["A carrier's mass is the harmonic mean over directions.", "The distance to the next band is the least at one k-point, among the states within 0.1 eV of the edge.", "Coordinates of k are in the reciprocal axes of the conventional cell.", "The remaining notes are on the crystal's structure and ground state.", "Nearly all the compounds of Fr from which the hull is built are copies of like elements' compounds, so a missing competing phase is likelier than usual.", "DFT overbinds the Cl₃⁻ ion. In our test of the free ion, Cl⁻ and Cl₂ bind by 1.07 eV in CCSD(T), but by 1.50 in r²SCAN and 1.29 in HSE06. So a crystal that holds it can seem more stable than it is, by about that difference for each ion. In our tests on three salts of Br₃⁻ and I₃⁻, which are measured from the solid halogens, r²SCAN and HSE06 differed by under 0.1 eV, against 0.6 to 0.7 for those of F₃⁻.", "The gap of a halide in r²SCAN+rVV10 is typically 25 to 35% too narrow, by our tests."], "caution": "The crystal's structure or ground state is in some doubt; see the notes after the results.", "structure": {"cell": {"a": 9.264, "b": 6.651, "c": 7.422, "beta": 126.18}, "sites": [["Fr", "2a", 0, 0, 0], ["Cl", "2c", 0, 0, 0.5], ["Cl", "4i", 0.285, 0, 0.8228], ["Cl", "4i", 0.4443, 0, 0.5856]], "relaxed_in": "r²SCAN+rVV10", "starting_structure": "a guess, made by putting other elements into another crystal's structure, with its cell estimated from like compounds, by learned potentials and a fit to DFT's volumes"}, "values": {"electron_mass_mₑ": 0.57, "electron_masses_by_direction_mₑ": {"at 16° from the normal to the bc plane": 0.2, "along b": 9.8, "at 16° from c": 10}, "electron_density_of_states_mass_mₑ": 3.0, "effective_density_of_conduction_states_at_300_K_per_cm3": 1.3e+20, "conduction_bottom_at": "zone-boundary point k = (0, 0, 0.5)", "distance_to_the_next_conduction_band_eV": 0.48, "hole_mass_mₑ": 2.6, "hole_masses_by_direction_mₑ": {"at 19° from a": 1.6, "at 19° from the normal to the ab plane": 2.8, "along b": 6.2}, "hole_density_of_states_mass_mₑ": 5.3, "effective_density_of_valence_states_at_300_K_per_cm3": 3e+20, "valence_top_at": "zone-boundary point k = (0.5, 0.5, −0.5)", "distance_to_the_next_valence_band_eV": 0.04}, "ground_state": {"method": "r²SCAN+rVV10", "program": "dft", "energy_above_hull_meV_per_atom": 0, "magnetic_order": "none"}, "notes_on_the_results": {"notes": ["The remaining notes are on the crystal's structure and ground state.", "The crystal's relaxation began in space group Cm with 6 atoms in the primitive cell, and ended within 0.03 Å of the higher symmetry of space group C2/m.", "The crystal's strongest bonds, judged by their lengths, formed layers before its relaxation, and now form a three-dimensional network."]}, "run_times": {"this_property": ["r²SCAN+rVV10 single point with band energies (6 atoms, 48 k-points, bands at 88 k-points): 47 s on 4 vCPUs (Intel Xeon).", "r²SCAN+rVV10 single point with band energies, 4 runs (6 atoms, 48 k-points): from 16 s to 25 s (both of those: bands at 320 k-points) on 16 vCPUs (Intel Xeon), summing to 84 s.", "BoltzTraP2, band interpolation and Boltzmann transport (6 atoms, 5 bands, 595 irreducible k-points): 11 s on 4 vCPUs (AMD EPYC).", "Together these used 26 vCPU-minutes."]}}